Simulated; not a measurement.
{"formula": "Fr2KTaTe4", "space_group": "I-42m", "property": "relaxed structure and formation energy", "method": {"name": "r²SCAN+rVV10", "program": "dft", "known_error": "On compounds with a large volume per atom in our tests, it missed measured formation enthalpies by 0.06 eV per atom and volumes by 1.7% on average."}, "notes": ["A learned potential took the relaxation's first steps, and DFT finished it. No distortion of lower symmetry was looked for, except any that an order of spins or orbitals brings, so the crystal may be unstable against one.", "The values with spin–orbit coupling rest on a further run, with no atom moved. All the others leave it out.", "The hull is built from a list of measured and predicted phases of these elements, in the same method. Most of those were relaxed by a learned potential and then loosely by DFT, which in a few left the potential's cell as it was.", "Our list of phases has no other structure of this formula, so none was compared.", "Nearly all the compounds of Fr from which the hull is built are copies of like elements' compounds, so a missing competing phase is likelier than usual.", "Francium has no stable isotope, so this crystal is radioactive.", "The gap in r²SCAN+rVV10 is typically 20 to 30% too narrow, by our tests.", "With spin–orbit coupling a gap in r²SCAN+rVV10 is usually too narrow, so it needn't be nearer the real one than the gap without."], "structure": {"cell": {"a": 9.277, "c": 8.41}, "sites": [["Fr", "4c", 0, 0.5, 0], ["K", "2a", 0, 0, 0], ["Ta", "2b", 0, 0, 0.5], ["Te", "8i", 0.1626, 0.1626, 0.3186]], "relaxed_in": "r²SCAN+rVV10", "before_relaxation": {"source": "a guess, made by putting other elements into another crystal's structure, with its cell estimated from like compounds, by learned potentials and a fit to DFT's volumes", "space_group": "I-42m", "cell": {"a": 9.314, "c": 8.61}, "sites": [["Fr", "4c", 0, 0.5, 0], ["K", "2a", 0, 0, 0], ["Ta", "2b", 0, 0, 0.5], ["Te", "8i", 0.1635, 0.1635, 0.321]]}}, "values": {"formation_energy_eV_per_atom": -0.924, "energy_above_hull_meV_per_atom": 4, "band_gap_eV": 1.67, "gap_is_direct": true, "least_direct_gap_eV": 1.67, "density_g_per_cm3": 5.4, "volume_Å3_per_atom": 45.24, "magnetic_order": "none", "formation_energy_with_spin_orbit_eV_per_atom": -0.925, "band_gap_with_spin_orbit_eV": 1.53, "least_direct_gap_with_spin_orbit_eV": 1.53, "dimensions_of_bonding": 3, "is_polar": false, "nearest_neighbours_Å": {"Ta–Te": 2.62, "K–Te": 3.43, "Fr–Te": 3.79}, "neighbours": {"Fr": "8 Te (4 at 3.79 and 4 at 4.39 Å) and 2 Fr at 4.21 Å", "K": "4 Te at 3.43 Å [KTe₄, with angles of 77 and 128°]", "Ta": "4 Te at 2.62 Å [TaTe₄ tetrahedron]", "Te": "1 Ta at 2.62 Å, 1 K at 3.43 Å and 4 Fr (2 at 3.79 and 2 at 4.39 Å)"}, "lowest_mixture_of_other_formulas": [{"formula": "Fr3TaTe4", "space_group": "I-43m", "share_of_atoms": 0.667, "formation_energy_eV_per_atom": -0.92, "structure_is_by_analogy": true}, {"formula": "K3TaTe4", "space_group": "Pnma", "share_of_atoms": 0.333, "formation_energy_eV_per_atom": -0.943, "structure_is_by_analogy": true}], "energy_above_that_mixture_meV_per_atom": 4}, "notes_on_the_results": {"notes": ["The formation energy is relative to bcc Fr (a calculated form, as the solid has never been made), bcc K, bcc Ta and trigonal Te.", "The relaxed crystal is itself among the listed phases, one built by analogy with a form of Cs₂KTaTe₄.", "No moments survive from a start with parallel spins.", "The band gap is direct, at the zone-boundary point k = (1, 0, 0). Here k is in the reciprocal axes of the conventional cell."]}, "run_times": {"relaxation_and_ground_state": ["The learned potential PET-MAD, first guess at the structure, which DFT may not use (8 atoms): 9 s on 4 vCPUs (AMD EPYC).", "r²SCAN+rVV10 single point, 2 runs (8 atoms, 3×3×3 k-mesh): 35 s and 69 s (spin-polarised) on 4 vCPUs (Intel Xeon).", "r²SCAN+rVV10 relaxation (8 atoms, 3×3×3 k-mesh, 9 steps): 4.3 min on 4 vCPUs (Intel Xeon).", "r²SCAN+rVV10 relaxation (8 atoms, 5×5×5 k-mesh, 2 steps): 27 s on 16 vCPUs (Intel Xeon).", "r²SCAN+rVV10 single point with band energies, 2 runs (8 atoms, 3×3×3 k-mesh): 34 s (bands at 3 k-points) and 86 s (bands at 38 k-points) on 4 vCPUs (Intel Xeon).", "r²SCAN+rVV10+SOC single point with band energies, 2 runs (8 atoms, 3×3×3 k-mesh): 43 s (bands at 7 k-points) and 2.0 min (with a search for the band edges over many further k-points) on 16 vCPUs (Intel Xeon).", "Together these used 84 vCPU-minutes."]}}